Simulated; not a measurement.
{"material": "Fm-3m ZrO₂(110) on C2/c SnNb₂O₆(100)", "family": "junctions of semiconductors and insulators", "design": {"substrate": "SnNb2O6", "film": "ZrO2 Fm-3m", "fit": 1}, "method": "One abrupt interface between two stoichiometric slabs in vacuum, at 0 K, with the film strained to the substrate. Indices are on the axes of each space group's standard setting. Each crystal was relaxed beforehand in r²SCAN+rVV10 in VASP. The learned potential PET-MAD ranked its faces and endings, and with D3 chose the arrangement, and but for magnetic metals and some other magnets set the film's thinning and inner displacements and each slab's far face, which DFT holds as they are. r²SCAN+rVV10 in our DFT code (PAW, 480 eV, dipole correction) relaxed up to 6 Å on each side of the interface, and the same atoms of each slab alone, for up to three pairs of endings. The values are those of the pair with the highest work of separation less the cost of its two cuts, which is the potential's less what the bare slabs gain in DFT. Band edges are those of the unstrained bulk crystals in HSE06, plus any spin–orbit shift from r²SCAN in VASP, lined up by the atoms' potentials in each slab's middle, and followed to the interface along any field there.", "check_against_measurements": {"summary": "The valence offsets were compared with published measurements on 103 pairs, whatever face was measured, and the conduction offsets on 40, many of them derived from measured gaps. They were 0.91 and 0.93 eV off (root mean square). Half of the valence offsets were within 0.38 eV, but 19 missed by over 1 eV, and the worst by 3.9 eV. Sorted afterwards, those with a face that is said to be made neutral by a partly filled plane, or with a warning of a field, did no better than predicting no change, and those with a gap of over 6 eV were about 1.2 eV off. The work and the dipole are unchecked. About a fifth of the library was added after this comparison: most of its magnets, ordered alloys and semimetals, every crystal of over 24 atoms, and those with Pr, Nd or a noble gas.", "properties": {"valence offset": {"bar": "missed, with a mean error in a change of 0.92 eV, against a bar of 0.35 and 1.76 for predicting no change", "least_change_taken_as_resolved": "0.95 eV"}, "conduction offset": {"bar": "missed, with a mean error in a change of 0.70 eV, against a bar of 0.35 and 1.42 for predicting no change", "least_change_taken_as_resolved": "0.95 eV"}}}, "known_limit": "Our DFT code often warns that a k-mesh, which is shifted off Γ, lacks the crystal's symmetry. For 107 bulk crystals with that warning, the HSE06 gaps were within 0.1 eV of VASP's. Its effect on the slabs is untested.", "warnings": ["Nothing tests how far the two crystals would react in time, or whether this interface could be grown. Other faces, endings or oxygen contents can give very different values."], "caution": "Some of these results are doubtful; see the notes after them.", "substrate": {"formula": "SnNb2O6", "space_group": "C2/c", "lattice_lengths_A": [17.081, 4.876, 5.55], "face": "(100)", "cells_in_the_ending": 1, "outer_planes_before_relaxing": "Sn, O₂ at 1.2 Å, O₂ at 2.4 Å, Nb₂ at 2.9 Å (the cut goes through a plane of Sn₂, and leaves it partly filled, with Sn)", "on_the_relaxed_bare_face": "each element's outermost atom lies at a depth of 0.0 Å for Sn, 0.8 Å for O and 2.4 Å for Nb", "hse06_gap_eV": 2.48, "r2scan_rvv10_gap_without_spin_orbit_coupling_eV": 1.91, "spin_orbit_coupling_included": true, "bare_ionisation_energy_eV": 5.57, "bare_electron_affinity_eV": 3.09}, "film": {"formula": "ZrO2", "space_group": "Fm-3m", "lattice_lengths_A": [5.081, 5.081, 5.081], "face": "(110)", "cells_in_the_ending": 1, "outer_planes_before_relaxing": "ZrO₂, ZrO₂ at 1.8 Å", "on_the_relaxed_bare_face": "each element's outermost atom lies at a depth of 0.0 Å for O and 0.4 Å for Zr", "note": "The lattice lengths are the unstrained crystal's, and the bare levels the strained film's.", "hse06_gap_eV": 5.0, "r2scan_rvv10_gap_without_spin_orbit_coupling_eV": 3.89, "spin_orbit_coupling_included": true, "bare_ionisation_energy_eV": 6.24, "bare_electron_affinity_eV": 1.25}, "fit": "3 cells of ZrO₂(110) on 2 of SnNb₂O₆(100), with [001] along [010], in 54.1 Å² and 207 atoms; the film is strained by +3.0% and −4.0% in the plane and −0.6% along its normal", "values": {"valence_offset_eV": -1.14, "conduction_offset_eV": 1.38, "work_of_separation_J_per_m2": 1.07, "shortest_distance_across_A": 2.05, "interface_dipole_eV": -0.47, "alignment": "straddling (type I), with the lower conduction edge in SnNb₂O₆ and the higher valence edge in SnNb₂O₆"}, "standard_errors": {}, "definitions": {"valence_offset_eV": "The film's valence edge less the substrate's.", "conduction_offset_eV": "The film's conduction edge less the substrate's.", "work_of_separation_J_per_m2": "The energy to part the interface into two relaxed slabs, with the film still strained.", "shortest_distance_across_A": "The shortest distance between an atom of the substrate and one of the film.", "interface_dipole_eV": "How far joining raises the film's levels against the substrate's, from where a common vacuum level puts them."}, "search": ["the learned potential PET-MAD, with D3's dispersion, relaxed 32 placings, and has a work of separation of 1.38 J/m² for this one", "SnNb₂O₆ ends, before relaxing and in one cell of its face, in Sn, O₂ at 1.2 Å, O₂ at 2.4 Å, Nb₂ at 2.9 Å (the cut goes through a plane of Sn₂, and leaves it partly filled, with Sn)", "ZrO₂ ends, before relaxing and in one cell of its face, in ZrO₂, ZrO₂ at 1.8 Å"], "other_endings": [], "bonding": "shortest distance across 2.05 Å (O–Sn, the film's atom first); contacts within 1.17 times their covalent radii and 0.7 Å of both atoms' shortest: O–Sn 5.5 per nm² at 2.05–2.29 Å, Zr–O 7.4 per nm² at 2.21–2.72 Å", "structure": {"cell_A": [[4.876, 0.0, 0.0], [0.0, 11.101, 0.0], [0.0, 0.0, 57.6]], "symbols": "Sn O O O O Nb Nb O O O O Nb Nb O O O O Sn Sn O O O O Nb Nb O O O O Nb Nb O O O O Sn Sn O O O O Nb Nb O O O O Nb Nb O O O O Sn Sn O O O O Nb Nb O O O O Nb Nb O O O O Sn Sn O O O O Nb Nb O O O O Nb Nb O O O O Sn Sn O O O O Nb Nb O O O O Nb Nb O O O O Sn Zr O O Zr O O Zr O O Zr O O Zr O O Zr O O Zr O O Zr O O Zr O O Zr O O Zr O O Zr O O Zr O O Zr O O Zr O O Zr O O Zr O O Zr O O Zr O O Zr O O Zr O O Zr O O Zr O O Zr O O Zr O O Zr O O Zr O O Zr O O Zr O O Zr O O Zr O O Zr O O Zr O O", "substrate_atoms": 108, "positions_from_the_learned_potential_A": [[1.0, 0.71, 6.79], [1.97, 4.57, 7.57], [2.61, 1.7, 7.69], [0.11, 2.81, 8.74], [4.8, 5.7, 8.64], [1.27, 4.15, 9.2], [3.53, 1.46, 9.24], [2.19, 0.39, 10.13], [2.71, 3.18, 10.1], [0.25, 4.39, 11.1], [4.6, 1.6, 11.16], [1.17, 0.62, 12.01], [3.71, 3.4, 12.01], [2.24, 2.05, 12.46], [2.64, 4.83, 12.46], [0.39, 0.19, 13.66], [4.49, 2.97, 13.66], [3.74, 1.09, 14.9], [1.14, 3.86, 14.9], [4.49, 4.76, 16.13], [0.39, 1.98, 16.13], [2.64, 2.9, 17.33], [2.24, 0.12, 17.33], [3.71, 4.33, 17.79], [1.17, 1.55, 17.79], [4.57, 0.59, 18.64], [0.31, 3.37, 18.64], [2.75, 4.51, 19.69], [2.13, 1.73, 19.69], [3.61, 0.77, 20.54], [1.27, 3.55, 20.54], [4.67, 2.2, 21.0], [0.2, 4.98, 21.0], [2.83, 0.34, 22.2], [2.05, 3.12, 22.2], [1.3, 1.24, 23.44], [3.58, 4.01, 23.44], [2.05, 4.91, 24.67], [2.83, 2.13, 24.67], [0.2, 3.05, 25.87], [4.67, 0.27, 25.87], [1.3, 4.46, 26.32], [3.59, 1.74, 26.33], [2.16, 0.74, 27.32], [2.75, 3.49, 27.21], [0.3, 4.66, 28.21], [4.6, 1.89, 28.41], [1.2, 0.95, 29.23], [3.77, 3.7, 29.18], [2.24, 2.36, 29.66], [2.64, 5.21, 29.55], [0.53, 0.22, 30.93], [4.42, 3.61, 30.87], [1.91, 5.4, 31.64], [1.0, 6.26, 6.79], [1.97, 10.12, 7.57], [2.61, 7.25, 7.69], [0.11, 8.36, 8.74], [4.8, 0.15, 8.64], [1.27, 9.7, 9.2], [3.53, 7.01, 9.24], [2.19, 5.94, 10.13], [2.71, 8.73, 10.1], [0.25, 9.94, 11.1], [4.6, 7.15, 11.16], [1.17, 6.17, 12.01], [3.71, 8.95, 12.01], [2.24, 7.6, 12.46], [2.64, 10.38, 12.46], [0.39, 5.74, 13.66], [4.49, 8.52, 13.66], [3.74, 6.64, 14.9], [1.14, 9.41, 14.9], [4.49, 10.31, 16.13], [0.39, 7.53, 16.13], [2.64, 8.45, 17.33], [2.24, 5.67, 17.33], [3.71, 9.88, 17.79], [1.17, 7.1, 17.79], [4.57, 6.14, 18.64], [0.31, 8.92, 18.64], [2.75, 10.06, 19.69], [2.13, 7.28, 19.69], [3.61, 6.32, 20.54], [1.27, 9.1, 20.54], [4.67, 7.75, 21.0], [0.2, 10.53, 21.0], [2.83, 5.89, 22.2], [2.05, 8.67, 22.2], [1.3, 6.79, 23.44], [3.58, 9.56, 23.44], [2.05, 10.46, 24.67], [2.83, 7.68, 24.67], [0.2, 8.6, 25.87], [4.67, 5.82, 25.87], [1.26, 10.08, 26.31], [3.64, 7.26, 26.26], [2.13, 6.28, 27.13], [2.76, 9.11, 27.18], [0.32, 10.23, 28.29], [4.46, 7.45, 28.2], [1.14, 6.53, 28.88], [3.78, 9.22, 28.97], [2.08, 8.07, 29.5], [2.64, 10.54, 29.75], [0.4, 6.13, 30.51], [4.54, 8.68, 30.68], [1.57, 9.37, 31.21], [4.19, 0.3, 50.57], [0.5, 2.15, 50.81], [3.02, 2.15, 50.81], [1.75, 2.15, 49.14], [2.95, 0.3, 48.99], [0.54, 0.3, 48.99], [4.19, 0.31, 47.14], [0.54, 2.15, 47.21], [3.0, 2.15, 47.21], [1.75, 2.15, 45.43], [2.96, 0.3, 45.43], [0.55, 0.3, 45.43], [4.19, 0.3, 43.65], [0.52, 2.15, 43.65], [2.98, 2.15, 43.65], [1.75, 2.15, 41.86], [2.96, 0.3, 41.86], [0.55, 0.3, 41.86], [4.19, 0.3, 40.08], [0.52, 2.15, 40.08], [2.98, 2.15, 40.07], [1.75, 2.15, 38.29], [2.96, 0.3, 38.29], [0.55, 0.3, 38.29], [4.21, 0.32, 36.55], [0.49, 2.12, 36.51], [2.96, 2.18, 36.47], [1.82, 2.11, 34.66], [3.06, 0.22, 34.76], [0.63, 0.32, 34.67], [4.33, 0.41, 32.96], [0.62, 2.16, 32.96], [3.06, 2.02, 32.96], [4.19, 4.0, 50.57], [0.5, 5.85, 50.81], [3.02, 5.85, 50.81], [1.75, 5.85, 49.14], [2.95, 4.0, 48.99], [0.54, 4.0, 48.99], [4.19, 4.01, 47.14], [0.54, 5.85, 47.21], [3.0, 5.85, 47.21], [1.75, 5.85, 45.43], [2.96, 4.0, 45.43], [0.55, 4.0, 45.43], [4.19, 4.0, 43.65], [0.52, 5.85, 43.65], [2.98, 5.85, 43.65], [1.75, 5.85, 41.86], [2.96, 4.0, 41.86], [0.55, 4.0, 41.86], [4.19, 4.0, 40.08], [0.52, 5.85, 40.08], [2.98, 5.85, 40.07], [1.75, 5.85, 38.29], [2.96, 4.0, 38.29], [0.55, 4.0, 38.29], [4.18, 3.93, 36.54], [0.43, 5.81, 36.52], [2.9, 5.92, 36.46], [1.59, 5.85, 34.87], [3.0, 4.1, 34.63], [0.6, 3.95, 34.77], [4.26, 3.72, 33.01], [4.84, 5.84, 33.08], [2.29, 7.42, 32.04], [4.19, 7.7, 50.57], [0.5, 9.55, 50.81], [3.02, 9.55, 50.81], [1.75, 9.55, 49.14], [2.95, 7.7, 48.99], [0.54, 7.7, 48.99], [4.19, 7.71, 47.14], [0.54, 9.55, 47.21], [3.0, 9.55, 47.21], [1.75, 9.55, 45.43], [2.96, 7.7, 45.43], [0.55, 7.7, 45.43], [4.19, 7.7, 43.65], [0.52, 9.55, 43.65], [2.98, 9.55, 43.65], [1.75, 9.55, 41.86], [2.96, 7.7, 41.86], [0.55, 7.7, 41.86], [4.19, 7.7, 40.08], [0.52, 9.55, 40.08], [2.98, 9.55, 40.07], [1.75, 9.55, 38.29], [2.96, 7.7, 38.29], [0.55, 7.7, 38.29], [4.17, 7.75, 36.53], [0.52, 9.61, 36.46], [2.97, 9.49, 36.52], [1.78, 9.58, 34.73], [3.01, 7.76, 34.58], [0.59, 7.69, 34.79], [4.16, 7.79, 32.91], [0.47, 9.48, 33.01], [2.91, 9.91, 32.64]], "relaxed_positions_A": [[1.0, 0.71, 6.79], [1.97, 4.57, 7.57], [2.61, 1.7, 7.69], [0.11, 2.81, 8.74], [4.8, 5.7, 8.64], [1.27, 4.15, 9.2], [3.53, 1.46, 9.24], [2.19, 0.39, 10.13], [2.71, 3.18, 10.1], [0.25, 4.39, 11.1], [4.6, 1.6, 11.16], [1.17, 0.62, 12.01], [3.71, 3.4, 12.01], [2.24, 2.05, 12.46], [2.64, 4.83, 12.46], [0.39, 0.19, 13.66], [4.49, 2.97, 13.66], [3.74, 1.09, 14.9], [1.14, 3.86, 14.9], [4.49, 4.76, 16.13], [0.39, 1.98, 16.13], [2.64, 2.9, 17.33], [2.24, 0.12, 17.33], [3.71, 4.33, 17.79], [1.17, 1.55, 17.79], [4.57, 0.59, 18.64], [0.31, 3.37, 18.64], [2.75, 4.51, 19.69], [2.13, 1.73, 19.69], [3.61, 0.77, 20.54], [1.27, 3.55, 20.54], [4.67, 2.2, 21.0], [0.2, 4.98, 21.0], [2.83, 0.34, 22.2], [2.05, 3.12, 22.2], [1.3, 1.24, 23.44], [3.58, 4.01, 23.44], [2.05, 4.91, 24.67], [2.83, 2.13, 24.67], [0.2, 3.05, 25.87], [4.67, 0.27, 25.87], [1.3, 4.44, 26.33], [3.59, 1.7, 26.35], [2.14, 0.77, 27.23], [2.75, 3.5, 27.2], [0.31, 4.63, 28.23], [4.58, 1.87, 28.36], [1.2, 0.89, 29.27], [3.8, 3.61, 29.16], [2.23, 2.35, 29.64], [2.66, 5.14, 29.55], [0.52, 0.32, 30.94], [4.47, 3.61, 30.86], [2.03, 5.11, 31.61], [1.0, 6.26, 6.79], [1.97, 10.12, 7.57], [2.61, 7.25, 7.69], [0.11, 8.36, 8.74], [4.8, 0.15, 8.64], [1.27, 9.7, 9.2], [3.53, 7.01, 9.24], [2.19, 5.94, 10.13], [2.71, 8.73, 10.1], [0.25, 9.94, 11.1], [4.6, 7.15, 11.16], [1.17, 6.17, 12.01], [3.71, 8.95, 12.01], [2.24, 7.6, 12.46], [2.64, 10.38, 12.46], [0.39, 5.74, 13.66], [4.49, 8.52, 13.66], [3.74, 6.64, 14.9], [1.14, 9.41, 14.9], [4.49, 10.31, 16.13], [0.39, 7.53, 16.13], [2.64, 8.45, 17.33], [2.24, 5.67, 17.33], [3.71, 9.88, 17.79], [1.17, 7.1, 17.79], [4.57, 6.14, 18.64], [0.31, 8.92, 18.64], [2.75, 10.06, 19.69], [2.13, 7.28, 19.69], [3.61, 6.32, 20.54], [1.27, 9.1, 20.54], [4.67, 7.75, 21.0], [0.2, 10.53, 21.0], [2.83, 5.89, 22.2], [2.05, 8.67, 22.2], [1.3, 6.79, 23.44], [3.58, 9.56, 23.44], [2.05, 10.46, 24.67], [2.83, 7.68, 24.67], [0.2, 8.6, 25.87], [4.67, 5.82, 25.87], [1.27, 10.05, 26.34], [3.62, 7.25, 26.29], [2.14, 6.26, 27.13], [2.78, 9.12, 27.11], [0.37, 10.2, 28.3], [4.49, 7.42, 28.2], [1.13, 6.48, 28.95], [3.76, 9.19, 29.04], [2.13, 7.96, 29.24], [2.69, 10.67, 29.57], [0.57, 6.29, 30.73], [4.16, 8.68, 30.76], [1.74, 9.42, 31.37], [4.55, 0.39, 50.65], [0.86, 2.23, 50.88], [3.38, 2.24, 50.88], [2.11, 2.23, 49.22], [3.31, 0.39, 49.07], [0.9, 0.38, 49.06], [4.55, 0.39, 47.22], [0.9, 2.23, 47.29], [3.36, 2.24, 47.28], [2.11, 2.24, 45.51], [3.32, 0.39, 45.51], [0.91, 0.39, 45.51], [4.55, 0.39, 43.72], [0.88, 2.24, 43.72], [3.34, 2.24, 43.72], [2.11, 2.24, 41.94], [3.32, 0.39, 41.94], [0.91, 0.39, 41.94], [4.55, 0.39, 40.15], [0.88, 2.24, 40.15], [3.34, 2.24, 40.15], [2.11, 2.24, 38.36], [3.32, 0.39, 38.36], [0.91, 0.39, 38.36], [4.56, 0.38, 36.62], [0.81, 2.2, 36.64], [3.28, 2.3, 36.55], [2.13, 2.18, 34.76], [3.4, 0.33, 34.91], [0.97, 0.42, 34.81], [4.57, 0.43, 33.11], [0.9, 2.15, 33.02], [3.34, 2.11, 33.09], [4.55, 4.09, 50.65], [0.86, 5.93, 50.88], [3.38, 5.94, 50.88], [2.11, 5.93, 49.22], [3.31, 4.09, 49.07], [0.9, 4.08, 49.06], [4.55, 4.09, 47.22], [0.9, 5.93, 47.29], [3.36, 5.94, 47.28], [2.11, 5.94, 45.51], [3.32, 4.09, 45.51], [0.91, 4.09, 45.51], [4.55, 4.09, 43.72], [0.88, 5.94, 43.72], [3.34, 5.94, 43.72], [2.11, 5.94, 41.94], [3.32, 4.09, 41.94], [0.91, 4.09, 41.94], [4.55, 4.09, 40.15], [0.88, 5.94, 40.15], [3.34, 5.94, 40.15], [2.11, 5.94, 38.36], [3.32, 4.09, 38.36], [0.91, 4.09, 38.36], [4.54, 4.05, 36.58], [0.79, 5.89, 36.57], [3.25, 5.99, 36.53], [2.0, 5.92, 34.83], [3.38, 4.19, 34.67], [0.98, 3.96, 34.86], [4.59, 3.71, 33.07], [5.24, 5.78, 33.28], [2.74, 6.75, 32.62], [4.55, 7.79, 50.65], [0.86, 9.63, 50.88], [3.38, 9.64, 50.88], [2.11, 9.63, 49.22], [3.31, 7.79, 49.07], [0.9, 7.78, 49.06], [4.55, 7.79, 47.22], [0.9, 9.64, 47.29], [3.36, 9.64, 47.28], [2.11, 9.64, 45.51], [3.32, 7.79, 45.51], [0.91, 7.79, 45.51], [4.55, 7.79, 43.72], [0.88, 9.64, 43.72], [3.34, 9.64, 43.72], [2.11, 9.64, 41.94], [3.32, 7.79, 41.94], [0.91, 7.79, 41.94], [4.55, 7.79, 40.15], [0.88, 9.64, 40.15], [3.34, 9.64, 40.15], [2.11, 9.64, 38.36], [3.32, 7.79, 38.36], [0.91, 7.79, 38.36], [4.53, 7.83, 36.55], [0.81, 9.67, 36.56], [3.26, 9.57, 36.61], [2.1, 9.65, 34.76], [3.49, 7.94, 34.66], [1.05, 7.74, 34.87], [4.53, 7.64, 32.91], [0.49, 9.56, 33.28], [2.92, 10.22, 32.83]], "largest_force_eV_per_A": 0.051}, "notes_on_the_results": {"warnings": ["SnNb₂O₆'s bare levels, and so the dipole, are those of its partly filled plane, and may be far from a real surface's. So may the line-up, where the crystals hardly bond.", "The joined cell has rearranged, moving an atom of Sn in SnNb₂O₆ by 1.4 Å, and another search could end elsewhere.", "The crystals have begun to react or mix, and the values include that. These atoms have lost at least half of their shortest bonds to their own crystal, and are bonded to the other: 1 O of SnNb₂O₆ (from Sn to Zr)."]}, "run_times": ["structure search with the learned potential PET-MAD and D3 (207 atoms): 777 s on 16 vCPUs (AMD EPYC).", "r²SCAN+rVV10 potentials and edges of a bulk crystal in our DFT code, 2 runs (3 to 18 atoms): 3 to 25 s each on 16 vCPUs (AMD EPYC, Intel Xeon).", "HSE06 band edges of a bulk crystal in our DFT code (18 atoms): 12 s on 60 vCPUs (AMD EPYC).", "HSE06 band edges of a bulk crystal in our DFT code (3 atoms): 7 s on 16 vCPUs (Intel Xeon).", "r²SCAN+rVV10 relaxation of a slab in our DFT code, 4 runs (99 to 207 atoms): 165 to 2,637 s each on 16 vCPUs (Intel Xeon).", "r²SCAN+rVV10 single point of a slab in our DFT code, 3 runs (99 to 207 atoms): 48 to 400 s each on 16 vCPUs (AMD EPYC, Intel Xeon)."]}